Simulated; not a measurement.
{"formula": "Ba3As2O", "space_group": "Pbam", "property": "Bader charges", "method": {"name": "r²SCAN+rVV10, with Bader's analysis of the density", "program": "our DFT code", "known_error": "In our tests on over 100 crystals, our DFT code's and VASP's mean charges of an element differed by 0.01 e in the median, and by about 0.3 e at most, in perchlorates, where our DFT code's match a calculation with all the electrons."}, "notes": ["A Bader charge is not an oxidation state: in a salt it's usually smaller, and in an alloy it also counts how the atoms share the space.", "Our own script averages the atoms' charges, and gives any maximum of the density on a bond between two like atoms of a non-metal or metalloid to those atoms."], "caution": "The crystal's structure or ground state is in some doubt; see the notes after the results.", "structure": {"cell": {"a": 11.675, "b": 11.767, "c": 5.001}, "sites": [["Ba", "4g", 0.0178, 0.1754, 0], ["Ba", "4g", 0.1798, 0.5063, 0], ["Ba", "4h", 0.2415, 0.7453, 0.5], ["As", "4h", 0.0131, 0.3953, 0.5], ["As", "4h", 0.1054, 0.9887, 0.5], ["O", "4g", 0.2359, 0.2099, 0]], "relaxed_in": "r²SCAN+rVV10", "starting_structure": "a guess, made by putting other elements into another crystal's structure, and relaxing or resizing it with learned potentials"}, "values": {"mean_charges_e": {"Ba": 1.34, "As": -1.29, "O": -1.45}, "mean_basin_volumes_Å3": {"Ba": 27.4, "As": 36.0, "O": 17.6}}, "ground_state": {"method": "r²SCAN+rVV10", "program": "our DFT code", "energy_above_hull_meV_per_atom": 0, "magnetic_order": "none"}, "notes_on_the_results": {"notes": ["The remaining notes are on the crystal's structure and ground state.", "At its size, the gap in r²SCAN+rVV10 is typically 20 to 40% too narrow, by our tests, and can be under half the real one."]}, "run_times": {"this_property": ["Our DFT code, r²SCAN+rVV10 single point with Bader charges (24 atoms, 72 k-points): 31 s on 16 vCPUs (AMD EPYC)."]}}